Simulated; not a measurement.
{"material": "Fm-3m CdO(100) on F-43m BP(110)", "family": "junctions of semiconductors and insulators", "design": {"substrate": "BP", "film": "CdO", "fit": 1}, "method": "One abrupt interface between two stoichiometric slabs in vacuum, at 0 K, with the film strained to the substrate. Indices are on the axes of each space group's standard setting. Each crystal was relaxed beforehand in r²SCAN+rVV10 in VASP. The learned potential PET-MAD ranked its faces and endings, and with D3 chose the arrangement, and but for magnetic metals and some other magnets set the film's thinning and inner displacements and each slab's far face, which DFT holds as they are. r²SCAN+rVV10 in our DFT code (PAW, 480 eV, dipole correction) relaxed up to 6 Å on each side of the interface, and the same atoms of each slab alone, for up to three pairs of endings. The values are those of the pair with the highest work of separation less the cost of its two cuts, which is the potential's less what the bare slabs gain in DFT. Band edges are those of the unstrained bulk crystals in HSE06, plus any spin–orbit shift from r²SCAN in VASP, lined up by the atoms' potentials in each slab's middle, and followed to the interface along any field there.", "check_against_measurements": {"summary": "The valence offsets were compared with published measurements on 103 pairs, whatever face was measured, and the conduction offsets on 40, many of them derived from measured gaps. They were 0.91 and 0.93 eV off (root mean square). Half of the valence offsets were within 0.38 eV, but 19 missed by over 1 eV, and the worst by 3.9 eV. Sorted afterwards, those with a face that is said to be made neutral by a partly filled plane, or with a warning of a field, did no better than predicting no change, and those with a gap of over 6 eV were about 1.2 eV off. The work and the dipole are unchecked. About a fifth of the library was added after this comparison: most of its magnets, ordered alloys and semimetals, every crystal of over 24 atoms, and those with Pr, Nd or a noble gas.", "properties": {"valence offset": {"bar": "missed, with a mean error in a change of 0.92 eV, against a bar of 0.35 and 1.76 for predicting no change", "least_change_taken_as_resolved": "0.95 eV"}, "conduction offset": {"bar": "missed, with a mean error in a change of 0.70 eV, against a bar of 0.35 and 1.42 for predicting no change", "least_change_taken_as_resolved": "0.95 eV"}}}, "known_limit": "Our DFT code often warns that a k-mesh, which is shifted off Γ, lacks the crystal's symmetry. For 107 bulk crystals with that warning, the HSE06 gaps were within 0.1 eV of VASP's. Its effect on the slabs is untested.", "warnings": ["Nothing tests how far the two crystals would react in time, or whether this interface could be grown. Other faces, endings or oxygen contents can give very different values."], "caution": "Some of these results are doubtful; see the notes after them.", "substrate": {"formula": "BP", "space_group": "F-43m", "lattice_lengths_A": [4.527, 4.527, 4.527], "face": "(110)", "cells_in_the_ending": 1, "outer_planes_before_relaxing": "BP, BP at 1.6 Å", "on_the_relaxed_bare_face": "each element's outermost atom lies at a depth of 0.0 Å for P and 0.5 Å for B", "hse06_gap_eV": 1.95, "r2scan_rvv10_gap_without_spin_orbit_coupling_eV": 1.38, "spin_orbit_coupling_included": false, "bare_ionisation_energy_eV": 6.09, "bare_electron_affinity_eV": 4.14}, "film": {"formula": "CdO", "space_group": "Fm-3m", "lattice_lengths_A": [4.706, 4.706, 4.706], "face": "(100)", "cells_in_the_ending": 1, "outer_planes_before_relaxing": "CdO, CdO at 2.4 Å", "on_the_relaxed_bare_face": "each element's outermost atom lies at a depth of 0.0 Å for O and 0.0 Å for Cd", "note": "The lattice lengths are the unstrained crystal's, and the bare levels the strained film's.", "hse06_gap_eV": 0.88, "r2scan_rvv10_gap_without_spin_orbit_coupling_eV": 0.06, "spin_orbit_coupling_included": true, "bare_ionisation_energy_eV": 5.73, "bare_electron_affinity_eV": 4.85}, "fit": "4 cells of CdO(100) on 3 of BP(110), with [001] along [001], in 43.5 Å² and 164 atoms; the film is strained by +2.0% and −3.8% in the plane and +1.4% along its normal", "values": {"valence_offset_eV": -1.65, "conduction_offset_eV": -2.72, "work_of_separation_J_per_m2": 1.61, "shortest_distance_across_A": 1.45, "interface_dipole_eV": -2.01, "alignment": "a broken gap (type III), with the lower conduction edge in CdO and the higher valence edge in BP"}, "standard_errors": {"valence_offset_eV": 0.2, "conduction_offset_eV": 0.2, "interface_dipole_eV": 0.2}, "definitions": {"valence_offset_eV": "The film's valence edge less the substrate's.", "conduction_offset_eV": "The film's conduction edge less the substrate's.", "work_of_separation_J_per_m2": "The energy to part the interface into two relaxed slabs, with the film still strained.", "shortest_distance_across_A": "The shortest distance between an atom of the substrate and one of the film.", "interface_dipole_eV": "How far joining raises the film's levels against the substrate's, from where a common vacuum level puts them.", "standard_errors": "Rough allowances for tied endings, a field in a slab, charge in r²SCAN's bands or a semimetal's gap on the k-mesh. They aren't statistical, and leave out the method's own error."}, "search": ["the learned potential PET-MAD, with D3's dispersion, relaxed 32 placings, and has a work of separation of 1.83 J/m² for this one", "BP ends, before relaxing and in one cell of its face, in BP, BP at 1.6 Å", "CdO ends, before relaxing and in one cell of its face, in CdO, CdO at 2.4 Å"], "other_endings": [], "bonding": "shortest distance across 1.45 Å (O–B, the film's atom first); contacts within 1.17 times their covalent radii and 0.7 Å of both atoms' shortest: O–B 4.6 per nm² at 1.45 Å, O–P 2.3 per nm² at 1.64 Å, Cd–B 2.3 per nm² at 2.32 Å, Cd–P 4.6 per nm² at 2.52–2.53 Å", "structure": {"cell_A": [[0.0, 4.527, 0.0], [-9.603, 0.0, 0.0], [0.0, 0.0, 60.48]], "symbols": "B P B P B P B P B P B P B P B P B P B P B P B P B P B P B P B P B P B P B P B P B P B P B P B P B P B P B P B P B P B P B P B P B P B P B P B P B P B P B P B P B P B P Cd O Cd O Cd O Cd O Cd O Cd O Cd O Cd O Cd O Cd O Cd O Cd O Cd O Cd O Cd O Cd O Cd O Cd O Cd O Cd O Cd O Cd O Cd O Cd O Cd O Cd O Cd O Cd O Cd O Cd O Cd O Cd O Cd O Cd O Cd O Cd O Cd O Cd O Cd O Cd O", "substrate_atoms": 84, "positions_from_the_learned_potential_A": [[-4.8, 2.03, 8.39], [-6.4, 1.09, 7.92], [-6.4, 0.0, 9.64], [-4.8, 3.43, 9.66], [-4.8, 2.26, 11.27], [-6.4, 1.13, 11.26], [-6.4, 0.0, 12.87], [-4.8, 3.4, 12.87], [-4.8, 2.26, 14.47], [-6.4, 1.13, 14.47], [-6.4, 0.0, 16.07], [-4.8, 3.4, 16.07], [-4.8, 2.26, 17.67], [-6.4, 1.13, 17.67], [-6.4, 0.0, 19.27], [-4.8, 3.4, 19.27], [-4.8, 2.26, 20.87], [-6.4, 1.13, 20.87], [-6.4, 0.0, 22.47], [-4.8, 3.4, 22.47], [-4.81, 2.26, 24.05], [-6.41, 1.13, 24.08], [-6.41, 0.0, 25.7], [-4.81, 3.39, 25.64], [-4.8, 2.23, 27.19], [-6.41, 1.16, 27.3], [-6.33, 0.03, 28.93], [-4.78, 3.39, 28.71], [-1.6, 2.03, 8.39], [-3.2, 1.09, 7.92], [-3.2, 0.0, 9.64], [-1.6, 3.43, 9.66], [-1.6, 2.26, 11.27], [-3.2, 1.13, 11.26], [-3.2, 0.0, 12.87], [-1.6, 3.4, 12.87], [-1.6, 2.26, 14.47], [-3.2, 1.13, 14.47], [-3.2, 0.0, 16.07], [-1.6, 3.4, 16.07], [-1.6, 2.26, 17.67], [-3.2, 1.13, 17.67], [-3.2, 0.0, 19.27], [-1.6, 3.4, 19.27], [-1.6, 2.26, 20.87], [-3.2, 1.13, 20.87], [-3.2, 0.0, 22.47], [-1.6, 3.4, 22.47], [-1.59, 2.26, 24.05], [-3.2, 1.14, 24.06], [-3.2, 4.52, 25.64], [-1.6, 3.39, 25.64], [-1.6, 2.23, 27.2], [-3.2, 1.13, 27.25], [-3.2, 4.42, 28.71], [-1.62, 3.39, 28.71], [-8.0, 2.03, 8.39], [-9.6, 1.09, 7.92], [-9.6, 0.0, 9.64], [-8.0, 3.43, 9.66], [-8.0, 2.26, 11.27], [-9.6, 1.13, 11.26], [0.0, 0.0, 12.87], [-8.0, 3.4, 12.87], [-8.0, 2.26, 14.47], [0.0, 1.13, 14.47], [0.0, 0.0, 16.07], [-8.0, 3.4, 16.07], [-8.0, 2.26, 17.67], [0.0, 1.13, 17.67], [0.0, 0.0, 19.27], [-8.0, 3.4, 19.27], [-8.0, 2.26, 20.87], [0.0, 1.13, 20.87], [0.0, 0.0, 22.47], [-8.0, 3.4, 22.47], [-8.0, 2.26, 24.08], [-9.6, 1.13, 24.08], [-9.6, 0.0, 25.69], [-8.0, 3.4, 25.7], [-8.0, 2.28, 27.32], [-9.6, 1.16, 27.3], [-0.08, 0.03, 28.93], [-8.0, 3.47, 28.9], [-8.01, 2.63, 52.56], [-8.01, 0.36, 52.56], [-8.01, 0.37, 50.21], [-8.01, 2.63, 50.2], [-8.01, 2.63, 47.85], [-8.01, 0.37, 47.85], [-8.01, 0.37, 45.46], [-8.01, 2.63, 45.46], [-8.01, 2.63, 43.07], [-8.01, 0.37, 43.07], [-8.01, 0.37, 40.69], [-8.01, 2.63, 40.69], [-8.01, 2.63, 38.3], [-8.01, 0.37, 38.3], [-8.01, 0.37, 35.92], [-8.01, 2.63, 35.92], [-8.01, 2.66, 33.62], [-8.02, 0.38, 33.48], [-8.01, 0.61, 31.31], [-8.0, 2.82, 30.38], [-3.21, 2.63, 52.56], [-3.21, 0.36, 52.56], [-3.21, 0.37, 50.21], [-3.21, 2.63, 50.2], [-3.21, 2.63, 47.85], [-3.21, 0.37, 47.85], [-3.21, 0.37, 45.46], [-3.21, 2.63, 45.46], [-3.21, 2.63, 43.07], [-3.21, 0.37, 43.07], [-3.21, 0.37, 40.69], [-3.21, 2.63, 40.69], [-3.21, 2.63, 38.3], [-3.21, 0.37, 38.3], [-3.21, 0.37, 35.92], [-3.21, 2.63, 35.92], [-3.21, 2.62, 33.64], [-3.21, 0.35, 33.48], [-3.21, 0.4, 30.97], [-3.22, 2.59, 31.51], [-0.81, 0.37, 52.56], [-0.81, 2.63, 52.56], [-0.81, 2.63, 50.21], [-0.81, 0.37, 50.2], [-0.81, 0.37, 47.85], [-0.81, 2.63, 47.85], [-0.81, 2.63, 45.46], [-0.81, 0.37, 45.46], [-0.81, 0.37, 43.07], [-0.81, 2.63, 43.07], [-0.81, 2.63, 40.69], [-0.81, 0.37, 40.69], [-0.81, 0.37, 38.3], [-0.81, 2.63, 38.3], [-0.81, 2.63, 35.92], [-0.81, 0.37, 35.92], [-0.85, 0.36, 33.6], [-0.65, 2.62, 33.23], [-0.99, 2.59, 31.0], [-0.28, 0.55, 30.27], [-5.61, 0.37, 52.56], [-5.61, 2.63, 52.56], [-5.61, 2.63, 50.21], [-5.61, 0.37, 50.2], [-5.61, 0.37, 47.85], [-5.61, 2.63, 47.85], [-5.61, 2.63, 45.46], [-5.61, 0.37, 45.46], [-5.61, 0.37, 43.07], [-5.61, 2.63, 43.07], [-5.61, 2.63, 40.69], [-5.61, 0.37, 40.69], [-5.61, 0.37, 38.3], [-5.61, 2.63, 38.3], [-5.61, 2.63, 35.92], [-5.61, 0.37, 35.92], [-5.57, 0.36, 33.6], [-5.77, 2.62, 33.24], [-5.44, 2.59, 31.0], [-6.13, 0.55, 30.28]], "relaxed_positions_A": [[-4.8, 2.03, 8.39], [-6.4, 1.09, 7.92], [-6.4, 0.0, 9.64], [-4.8, 3.43, 9.66], [-4.8, 2.26, 11.27], [-6.4, 1.13, 11.26], [-6.4, 0.0, 12.87], [-4.8, 3.4, 12.87], [-4.8, 2.26, 14.47], [-6.4, 1.13, 14.47], [-6.4, 0.0, 16.07], [-4.8, 3.4, 16.07], [-4.8, 2.26, 17.67], [-6.4, 1.13, 17.67], [-6.4, 0.0, 19.27], [-4.8, 3.4, 19.27], [-4.8, 2.26, 20.87], [-6.4, 1.13, 20.87], [-6.4, 0.0, 22.47], [-4.8, 3.4, 22.47], [-4.81, 2.26, 24.06], [-6.41, 1.13, 24.08], [-6.41, 0.0, 25.69], [-4.81, 3.4, 25.65], [-4.81, 2.22, 27.2], [-6.41, 1.15, 27.29], [-6.34, 0.04, 28.94], [-4.79, 3.4, 28.71], [-1.6, 2.03, 8.39], [-3.2, 1.09, 7.92], [-3.2, 0.0, 9.64], [-1.6, 3.43, 9.66], [-1.6, 2.26, 11.27], [-3.2, 1.13, 11.26], [-3.2, 0.0, 12.87], [-1.6, 3.4, 12.87], [-1.6, 2.26, 14.47], [-3.2, 1.13, 14.47], [-3.2, 0.0, 16.07], [-1.6, 3.4, 16.07], [-1.6, 2.26, 17.67], [-3.2, 1.13, 17.67], [-3.2, 0.0, 19.27], [-1.6, 3.4, 19.27], [-1.6, 2.26, 20.87], [-3.2, 1.13, 20.87], [-3.2, 0.0, 22.47], [-1.6, 3.4, 22.47], [-1.59, 2.26, 24.06], [-3.2, 1.14, 24.06], [-3.2, 4.51, 25.65], [-1.59, 3.4, 25.65], [-1.6, 2.22, 27.2], [-3.2, 1.14, 27.24], [-3.2, 4.43, 28.7], [-1.62, 3.4, 28.71], [-8.0, 2.03, 8.39], [-9.6, 1.09, 7.92], [-9.6, 0.0, 9.64], [-8.0, 3.43, 9.66], [-8.0, 2.26, 11.27], [-9.6, 1.13, 11.26], [0.0, 0.0, 12.87], [-8.0, 3.4, 12.87], [-8.0, 2.26, 14.47], [0.0, 1.13, 14.47], [0.0, 0.0, 16.07], [-8.0, 3.4, 16.07], [-8.0, 2.26, 17.67], [0.0, 1.13, 17.67], [0.0, 0.0, 19.27], [-8.0, 3.4, 19.27], [-8.0, 2.26, 20.87], [0.0, 1.13, 20.87], [0.0, 0.0, 22.47], [-8.0, 3.4, 22.47], [-8.0, 2.27, 24.09], [-9.6, 1.13, 24.08], [-9.59, 0.0, 25.69], [-8.0, 3.4, 25.7], [-8.0, 2.29, 27.33], [-9.6, 1.15, 27.29], [-0.06, 0.04, 28.94], [-8.0, 3.47, 28.91], [-8.01, 2.63, 52.61], [-8.01, 0.37, 52.62], [-8.01, 0.37, 50.27], [-8.01, 2.63, 50.25], [-8.01, 2.63, 47.9], [-8.01, 0.37, 47.9], [-8.01, 0.37, 45.52], [-8.01, 2.63, 45.52], [-8.01, 2.63, 43.13], [-8.01, 0.37, 43.13], [-8.01, 0.37, 40.74], [-8.01, 2.63, 40.74], [-8.01, 2.63, 38.36], [-8.01, 0.37, 38.36], [-8.01, 0.37, 35.97], [-8.01, 2.63, 35.97], [-8.01, 2.67, 33.66], [-8.01, 0.39, 33.53], [-8.01, 0.61, 31.34], [-8.0, 2.85, 30.42], [-3.21, 2.63, 52.61], [-3.21, 0.37, 52.62], [-3.21, 0.37, 50.27], [-3.21, 2.63, 50.25], [-3.21, 2.63, 47.9], [-3.21, 0.37, 47.9], [-3.21, 0.37, 45.52], [-3.21, 2.63, 45.52], [-3.21, 2.63, 43.13], [-3.21, 0.37, 43.13], [-3.21, 0.37, 40.74], [-3.21, 2.63, 40.74], [-3.21, 2.63, 38.36], [-3.21, 0.37, 38.36], [-3.21, 0.37, 35.97], [-3.21, 2.63, 35.97], [-3.21, 2.62, 33.7], [-3.21, 0.34, 33.61], [-3.21, 0.4, 30.96], [-3.21, 2.55, 31.59], [-0.81, 0.37, 52.61], [-0.81, 2.63, 52.62], [-0.81, 2.63, 50.27], [-0.81, 0.37, 50.25], [-0.81, 0.37, 47.9], [-0.81, 2.63, 47.9], [-0.81, 2.63, 45.52], [-0.81, 0.37, 45.52], [-0.81, 0.37, 43.13], [-0.81, 2.63, 43.13], [-0.81, 2.63, 40.74], [-0.81, 0.37, 40.74], [-0.81, 0.37, 38.36], [-0.81, 2.63, 38.36], [-0.81, 2.63, 35.97], [-0.81, 0.37, 35.97], [-0.86, 0.36, 33.62], [-0.65, 2.62, 33.3], [-1.0, 2.62, 31.03], [-0.26, 0.62, 30.26], [-5.61, 0.37, 52.61], [-5.61, 2.63, 52.62], [-5.61, 2.63, 50.27], [-5.61, 0.37, 50.25], [-5.61, 0.37, 47.9], [-5.61, 2.63, 47.9], [-5.61, 2.63, 45.52], [-5.61, 0.37, 45.52], [-5.61, 0.37, 43.13], [-5.61, 2.63, 43.13], [-5.61, 2.63, 40.74], [-5.61, 0.37, 40.74], [-5.61, 0.37, 38.36], [-5.61, 2.63, 38.36], [-5.61, 2.63, 35.97], [-5.61, 0.37, 35.97], [-5.56, 0.36, 33.62], [-5.77, 2.62, 33.31], [-5.42, 2.62, 31.03], [-6.15, 0.62, 30.26]], "largest_force_eV_per_A": 0.038}, "notes_on_the_results": {"warnings": ["The slab of CdO carries a field, by which its levels are put 0.58 eV lower at the interface than in its middle. The values are less sure for that.", "r²SCAN all but closes CdO's gap, so its edges are less sure.", "In r²SCAN's narrower gaps the two crystals' bands overlap, so charge that passes between them may make the offsets too small."]}, "run_times": ["structure search with the learned potential PET-MAD and D3 (164 atoms): 480 s on 16 vCPUs (AMD EPYC).", "r²SCAN+rVV10 potentials and edges of a bulk crystal in our DFT code, 2 runs (2 atoms): 6 s each on 16 vCPUs (AMD EPYC, Intel Xeon).", "HSE06 band edges of a bulk crystal in our DFT code, 2 runs (2 atoms): 5 to 7 s each on 16 vCPUs (AMD EPYC, Intel Xeon).", "r²SCAN+rVV10 relaxation of a slab in our DFT code, 3 runs (80 to 164 atoms): 43 to 320 s each on 16 vCPUs (AMD EPYC, Intel Xeon).", "r²SCAN+rVV10 single point of a slab in our DFT code, 3 runs (80 to 164 atoms): 25 to 153 s each on 16 vCPUs (AMD EPYC)."]}